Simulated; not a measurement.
{"series": "Adsorption of the hydrides of group 16 on Si(100)-(2×1), with one Cl on each dimer atom", "what_changes": "the element", "about": "These values are gathered from the members' own records, and the series may have further members that aren't given here. A pair of members is compared in the methods that have both. The methods disagree on it if two put it in opposite orders, each by more than any stated margin, and it's otherwise too close to tell if one is within that margin. Signs are counted likewise. A percentage is null where the mean size is within the margin. Agreement between methods doesn't show that they're right.", "quantities": [{"quantity": "adsorption energy, in eV", "methods_and_checks": ["Plane-wave PAW DFT, with one adsorbate in a periodic slab's cell. A learned potential proposed the poses, r²SCAN+rVV10 relaxed the best, and the other functionals took its lowest structure, which they relaxed again on metals and left as it was elsewhere, so another form may be lower in them. Each value is for the lowest structure found in which the adsorbate stays whole, counted from the clean slab and the free adsorbate, and is negative for binding. A member that reacted in every start, or in effect in its lowest structure, is missing. Reactions weren't searched for and no barrier was calculated, so a member with no remark on a lower product may be only metastable too. Members can also differ in their cell, as each one's coverage shows, and unlike surfaces in their slab's thickness and in how fully they're ended."], "members": [{"member": "H2O", "note": "0.8 per nm²; hydrogen-bonded, reaching below the outermost atoms; its class is unchecked against measurements", "r²SCAN+rVV10": -0.39, "rev-vdW-DF2": -0.32, "RPBE-D3": -0.2, "HSE06-D3": -0.32, "ωB97M-V": -0.44}, {"member": "H2S", "note": "0.8 per nm²; no bond to the surface; its class is unchecked against measurements", "r²SCAN+rVV10": -0.17, "rev-vdW-DF2": -0.14, "RPBE-D3": -0.16, "HSE06-D3": -0.18, "ωB97M-V": -0.17}, {"member": "H2Se", "note": "0.8 per nm²; no bond to the surface; its class is unchecked against measurements", "r²SCAN+rVV10": -0.17, "rev-vdW-DF2": -0.15, "RPBE-D3": -0.17, "HSE06-D3": -0.21, "ωB97M-V": -0.18}], "agreement": {"margin": 0.05, "all methods": {"on_each_member's_sign": {"agree": 3, "disagree": 0}, "on_each_pair's_order": {"agree": 0, "disagree": 0, "too_close_to_tell": 3}}, "rev-vdW-DF2 against r²SCAN+rVV10": {"on_each_member's_sign": {"agree": 3, "disagree": 0}, "on_each_pair's_order": {"agree": 2, "disagree": 0, "too_close_to_tell": 1}, "mean_difference": 0.04, "mean_absolute_difference_as_percent_of_the_mean_size": 16.4, "mean_absolute_difference_in_changes_between_members_as_percent_of_their_mean_size": 22.7}, "RPBE-D3 against r²SCAN+rVV10": {"on_each_member's_sign": {"agree": 3, "disagree": 0}, "on_each_pair's_order": {"agree": 0, "disagree": 0, "too_close_to_tell": 3}, "mean_difference": 0.0667, "mean_absolute_difference_as_percent_of_the_mean_size": 27.4, "mean_absolute_difference_in_changes_between_members_as_percent_of_their_mean_size": 86.4}, "HSE06-D3 against r²SCAN+rVV10": {"on_each_member's_sign": {"agree": 3, "disagree": 0}, "on_each_pair's_order": {"agree": 2, "disagree": 0, "too_close_to_tell": 1}, "mean_difference": 0.00667, "mean_absolute_difference_as_percent_of_the_mean_size": 16.4, "mean_absolute_difference_in_changes_between_members_as_percent_of_their_mean_size": 50.0}, "ωB97M-V against r²SCAN+rVV10": {"on_each_member's_sign": {"agree": 3, "disagree": 0}, "on_each_pair's_order": {"agree": 2, "disagree": 0, "too_close_to_tell": 1}, "mean_difference": -0.02, "mean_absolute_difference_as_percent_of_the_mean_size": 8.2, "mean_absolute_difference_in_changes_between_members_as_percent_of_their_mean_size": 22.7}}}]}